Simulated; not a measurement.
{"material": "F-43m GaN(110) on P4₁2₁2 TeO₂(101)", "family": "junctions of semiconductors and insulators", "design": {"substrate": "TeO2", "film": "GaN F-43m", "fit": 1}, "method": "One abrupt interface between two stoichiometric slabs in vacuum, at 0 K, with the film strained to the substrate. Each crystal was relaxed beforehand in r²SCAN+rVV10 in VASP. The learned potential PET-MAD ranked its faces and endings, and with D3 chose the arrangement, and but for a ferromagnet set the film's thinning and inner displacements and each slab's far face, which DFT holds as they are. r²SCAN+rVV10 in our DFT code (PAW, 480 eV, dipole correction) relaxed up to 6 Å on each side of the interface, and the same atoms of each slab alone, for up to three pairs of endings. The values are those of the pair with the highest work of separation less what its two cuts cost in the potential. Band edges are those of the unstrained bulk crystals in HSE06, plus any spin–orbit shift from r²SCAN in VASP, lined up by the atoms' potentials in each slab's middle, and followed to the interface along any field there.", "check_against_measurements": {"summary": "The valence offsets were compared with published measurements on 103 pairs, whatever face was measured, and the conduction offsets on 40, many of them derived from measured gaps. They were 0.91 and 0.93 eV off (root mean square). Half of the valence offsets were within 0.38 eV, but 19 missed by over 1 eV, and the worst by 3.9 eV. Sorted afterwards, those with a face that is said to be made neutral by a partly filled plane, or with a warning of a field, did no better than predicting no change, and those with a gap of over 6 eV were about 1.2 eV off. The work and the dipole are unchecked. About a fifth of the library was added after this comparison: most of its magnets, ordered alloys and semimetals, every crystal of over 24 atoms, and those with Pr, Nd or a noble gas.", "properties": {"valence offset": {"bar": "missed, with a mean error in a change of 0.92 eV, against a bar of 0.35 and 1.76 for predicting no change", "least_change_taken_as_resolved": "0.95 eV"}, "conduction offset": {"bar": "missed, with a mean error in a change of 0.70 eV, against a bar of 0.35 and 1.42 for predicting no change", "least_change_taken_as_resolved": "0.95 eV"}}}, "warnings": ["Nothing tests whether the two crystals would react, or whether this interface could be grown. Other faces, endings or oxygen contents can give very different values."], "caution": "Some of these results are doubtful; see the notes after them.", "substrate": {"formula": "TeO2", "space_group": "P4_12_12", "lattice_lengths_A": [4.776, 4.776, 7.6], "face": "(101)", "cells_in_the_ending": 1, "outer_planes_before_relaxing": "TeO₂, TeO at 0.9 Å, O at 1.2 Å, TeO at 1.7 Å", "hse06_gap_eV": 4.13, "spin_orbit_coupling_included": true, "bare_ionisation_energy_eV": 7.07, "bare_electron_affinity_eV": 2.94}, "film": {"formula": "GaN", "space_group": "F-43m", "lattice_lengths_A": [4.497, 4.497, 4.497], "face": "(110)", "cells_in_the_ending": 1, "outer_planes_before_relaxing": "GaN, GaN at 1.6 Å", "hse06_gap_eV": 3.0, "spin_orbit_coupling_included": true, "bare_ionisation_energy_eV": 6.66, "bare_electron_affinity_eV": 3.66}, "fit": "6 cells of GaN(110) on 2 of TeO₂(101), with [001] along [10-1], in 85.7 Å² and 264 atoms; the film is strained by +0.1% and −0.2% in the plane and +0.2% along its normal", "values": {"valence_offset_eV": 0.99, "conduction_offset_eV": -0.13, "work_of_separation_J_per_m2": 1.11, "shortest_distance_across_A": 1.91, "interface_dipole_eV": 0.59, "alignment": "between types I and II, as the two conduction edges are nearly level"}, "standard_errors": {}, "definitions": {"valence_offset_eV": "The film's valence edge less the substrate's.", "conduction_offset_eV": "The film's conduction edge less the substrate's.", "work_of_separation_J_per_m2": "The energy to part the interface into two relaxed slabs, with the film still strained.", "shortest_distance_across_A": "The shortest distance between an atom of the substrate and one of the film.", "interface_dipole_eV": "How far joining raises the film's levels against the substrate's, from where a common vacuum level puts them."}, "search": ["the learned potential PET-MAD, with D3's dispersion, relaxed 32 placings, and has a work of separation of 1.08 J/m² for this one", "TeO₂ ends, before relaxing and in one cell of its face, in TeO₂, TeO at 0.9 Å, O at 1.2 Å, TeO at 1.7 Å", "GaN ends, before relaxing and in one cell of its face, in GaN, GaN at 1.6 Å"], "other_endings": [], "bonding": "shortest distance across 1.91 Å (Ga–O, the film's atom first); contacts within 1.17 times their covalent radii and 0.7 Å of both atoms' shortest: Ga–O 4.7 per nm² at 1.91–1.97 Å, N–Te 2.3 per nm² at 2.13–2.16 Å", "structure": {"cell_A": [[0.0, 8.976, 0.0], [-9.552, 0.0, 0.0], [0.0, 0.0, 51.84]], "symbols": "Te O O O Te O O Te O O O Te Te O O O Te O O Te O O O Te Te O O O Te O O Te O O O Te Te O O O Te O O Te O O O Te Te O O O Te O O Te O O O Te Te O O O Te O O Te O O O Te Te O O O Te O O Te O O O Te Te O O O Te O O Te O O O Te Te O O O Te O O Te O O O Te Te O O O Te O O Te O O O Te Ga N Ga N Ga N Ga N Ga N Ga N Ga N Ga N Ga N Ga N Ga N Ga N Ga N Ga N Ga N Ga N Ga N Ga N Ga N Ga N Ga N Ga N Ga N Ga N Ga N Ga N Ga N Ga N Ga N Ga N Ga N Ga N Ga N Ga N Ga N Ga N Ga N Ga N Ga N Ga N Ga N Ga N Ga N Ga N Ga N Ga N Ga N Ga N Ga N Ga N Ga N Ga N Ga N Ga N Ga N Ga N Ga N Ga N Ga N Ga N Ga N Ga N Ga N Ga N Ga N Ga N Ga N Ga N Ga N Ga N Ga N Ga N", "substrate_atoms": 120, "positions_from_the_learned_potential_A": [[-0.04, 7.47, 6.82], [-4.05, 5.41, 6.96], [-0.91, 0.23, 6.72], [-0.75, 2.97, 7.22], [-2.1, 1.7, 7.55], [-1.4, 6.71, 7.9], [-3.74, 8.15, 8.31], [-4.61, 4.39, 8.44], [-3.21, 3.12, 8.7], [-3.16, 5.57, 9.59], [-1.66, 1.05, 9.29], [-2.5, 7.32, 9.58], [-0.09, 1.4, 10.73], [-4.12, 7.74, 10.89], [-0.65, 3.18, 10.94], [-1.15, 5.8, 11.45], [-2.28, 4.29, 11.75], [-1.23, 0.51, 11.96], [-3.62, 1.86, 12.38], [-4.67, 7.05, 12.58], [-3.54, 5.57, 12.87], [-3.04, 8.14, 13.39], [-1.73, 3.69, 13.45], [-2.5, 0.96, 13.59], [-0.11, 3.95, 14.78], [-4.12, 1.22, 14.92], [-0.66, 5.74, 14.99], [-1.16, 8.32, 15.51], [-2.28, 6.83, 15.8], [-1.23, 3.05, 16.0], [-3.62, 4.4, 16.42], [-4.67, 0.62, 16.62], [-3.54, 8.11, 16.91], [-3.04, 1.71, 17.43], [-1.73, 6.23, 17.5], [-2.5, 3.5, 17.63], [-0.11, 6.49, 18.83], [-4.12, 3.76, 18.96], [-0.66, 8.29, 19.03], [-1.16, 1.88, 19.55], [-2.28, 0.4, 19.84], [-1.23, 5.59, 20.04], [-3.62, 6.94, 20.46], [-4.62, 3.17, 20.71], [-3.56, 1.63, 21.01], [-3.05, 4.22, 21.52], [-1.75, 8.69, 21.52], [-2.54, 6.04, 21.73], [-0.2, 8.86, 22.91], [-4.21, 6.48, 22.93], [-0.79, 1.73, 23.11], [-0.5, 4.21, 23.6], [-1.83, 2.82, 24.39], [-1.53, 7.91, 23.91], [-2.71, 1.02, 25.09], [-4.56, 5.71, 24.7], [-2.86, 5.0, 24.8], [-3.49, 7.58, 26.14], [-0.62, 2.83, 25.86], [-1.86, 8.52, 25.94], [-4.82, 7.47, 6.82], [-8.83, 5.41, 6.96], [-5.68, 0.23, 6.72], [-5.52, 2.97, 7.22], [-6.88, 1.7, 7.55], [-6.18, 6.71, 7.9], [-8.52, 8.15, 8.31], [-9.38, 4.39, 8.44], [-7.99, 3.12, 8.7], [-7.93, 5.57, 9.59], [-6.44, 1.05, 9.29], [-7.28, 7.32, 9.58], [-4.87, 1.4, 10.73], [-8.89, 7.74, 10.89], [-5.42, 3.18, 10.94], [-5.92, 5.8, 11.45], [-7.05, 4.29, 11.75], [-6.01, 0.51, 11.96], [-8.4, 1.86, 12.38], [-9.44, 7.05, 12.58], [-8.32, 5.57, 12.87], [-7.82, 8.14, 13.39], [-6.51, 3.69, 13.45], [-7.27, 0.96, 13.59], [-4.88, 3.95, 14.78], [-8.9, 1.22, 14.92], [-5.43, 5.74, 14.99], [-5.93, 8.32, 15.51], [-7.05, 6.83, 15.8], [-6.01, 3.05, 16.0], [-8.4, 4.4, 16.42], [-9.44, 0.62, 16.62], [-8.32, 8.11, 16.91], [-7.82, 1.71, 17.43], [-6.51, 6.23, 17.5], [-7.27, 3.5, 17.63], [-4.88, 6.49, 18.83], [-8.9, 3.76, 18.96], [-5.43, 8.29, 19.03], [-5.93, 1.88, 19.55], [-7.05, 0.4, 19.84], [-6.01, 5.59, 20.04], [-8.4, 6.94, 20.46], [-9.43, 3.15, 20.68], [-8.3, 1.65, 20.99], [-7.81, 4.24, 21.55], [-6.42, 8.75, 21.56], [-7.25, 6.04, 21.67], [-4.97, 8.95, 22.91], [-8.91, 6.56, 23.03], [-5.46, 1.71, 23.43], [-5.33, 4.16, 23.67], [-6.83, 3.1, 24.25], [-6.09, 8.03, 24.09], [-8.95, 0.17, 24.8], [-9.3, 5.61, 24.65], [-7.53, 4.97, 24.65], [-7.54, 7.31, 26.25], [-6.31, 2.95, 26.03], [-7.28, 0.1, 25.75], [-5.15, 8.49, 44.89], [-6.74, 7.6, 45.12], [-3.55, 1.96, 43.56], [-5.15, 0.87, 43.52], [-5.15, 8.7, 41.91], [-3.56, 7.58, 41.94], [-3.56, 1.98, 40.34], [-5.15, 0.86, 40.34], [-5.15, 8.71, 38.75], [-3.56, 7.59, 38.75], [-6.74, 1.98, 37.16], [-5.15, 0.86, 37.16], [-5.15, 8.71, 35.57], [-6.74, 7.59, 35.57], [-3.56, 1.98, 33.97], [-5.15, 0.86, 33.97], [-5.15, 8.71, 32.39], [-3.55, 7.59, 32.4], [-3.57, 1.98, 30.82], [-5.15, 0.85, 30.81], [-5.19, 8.67, 29.2], [-3.56, 7.62, 29.25], [-3.65, 1.73, 27.83], [-5.25, 0.85, 27.66], [-5.15, 4.01, 44.89], [-6.74, 3.11, 45.12], [-3.55, 6.45, 43.56], [-5.15, 5.35, 43.52], [-5.15, 4.21, 41.91], [-3.56, 3.09, 41.94], [-3.56, 6.47, 40.34], [-5.15, 5.35, 40.34], [-5.15, 4.22, 38.75], [-3.56, 3.1, 38.75], [-6.74, 6.47, 37.16], [-5.15, 5.35, 37.16], [-5.15, 4.22, 35.57], [-6.74, 3.1, 35.57], [-3.56, 6.47, 33.97], [-5.15, 5.35, 33.97], [-5.15, 4.23, 32.38], [-3.56, 3.11, 32.39], [-3.55, 6.46, 30.81], [-5.14, 5.35, 30.8], [-5.13, 4.29, 29.14], [-3.56, 3.09, 29.17], [-3.55, 6.41, 27.72], [-5.13, 5.42, 27.6], [-8.33, 8.49, 44.89], [-0.37, 7.6, 45.12], [-6.74, 1.96, 43.56], [-8.33, 0.87, 43.52], [-8.33, 8.7, 41.91], [-6.74, 7.58, 41.94], [-6.74, 1.98, 40.34], [-8.33, 0.86, 40.34], [-8.33, 8.71, 38.75], [-6.74, 7.59, 38.75], [-0.37, 1.98, 37.16], [-8.33, 0.86, 37.16], [-8.33, 8.71, 35.57], [-0.37, 7.59, 35.57], [-6.74, 1.98, 33.97], [-8.33, 0.86, 33.97], [-8.32, 8.72, 32.37], [-6.74, 7.59, 32.39], [-6.72, 1.99, 30.81], [-8.32, 0.87, 30.76], [-8.29, 8.73, 29.16], [-6.76, 7.57, 29.2], [-6.66, 2.11, 27.72], [-8.26, 0.95, 27.53], [-8.33, 4.01, 44.89], [-0.37, 3.11, 45.12], [-6.74, 6.45, 43.56], [-8.33, 5.35, 43.52], [-8.33, 4.21, 41.91], [-6.74, 3.09, 41.94], [-6.74, 6.47, 40.34], [-8.33, 5.35, 40.34], [-8.33, 4.22, 38.75], [-6.74, 3.1, 38.75], [-0.37, 6.47, 37.16], [-8.33, 5.35, 37.16], [-8.33, 4.22, 35.57], [-0.37, 3.1, 35.57], [-6.74, 6.47, 33.97], [-8.33, 5.35, 33.97], [-8.33, 4.21, 32.4], [-6.74, 3.1, 32.4], [-6.75, 6.46, 30.79], [-8.34, 5.33, 30.83], [-8.35, 4.19, 29.23], [-6.72, 3.17, 29.27], [-6.8, 6.28, 27.68], [-8.37, 5.25, 27.68], [-1.96, 8.49, 44.89], [-3.55, 7.6, 45.12], [-0.37, 1.96, 43.56], [-1.96, 0.87, 43.52], [-1.96, 8.7, 41.91], [-0.37, 7.58, 41.94], [-0.37, 1.98, 40.34], [-1.96, 0.86, 40.34], [-1.96, 8.71, 38.75], [-0.37, 7.59, 38.75], [-3.56, 1.98, 37.16], [-1.96, 0.86, 37.16], [-1.96, 8.71, 35.57], [-3.56, 7.59, 35.57], [-0.37, 1.98, 33.97], [-1.96, 0.86, 33.97], [-1.97, 8.71, 32.4], [-0.37, 7.6, 32.39], [-0.37, 1.97, 30.79], [-1.97, 0.87, 30.82], [-1.96, 8.68, 29.29], [-0.34, 7.64, 29.22], [-0.38, 1.99, 27.55], [-1.98, 0.83, 27.68], [-1.96, 4.01, 44.89], [-3.55, 3.11, 45.12], [-0.37, 6.45, 43.56], [-1.96, 5.35, 43.52], [-1.96, 4.21, 41.91], [-0.37, 3.09, 41.94], [-0.37, 6.47, 40.34], [-1.96, 5.35, 40.34], [-1.96, 4.22, 38.75], [-0.37, 3.1, 38.75], [-3.56, 6.47, 37.16], [-1.96, 5.35, 37.16], [-1.96, 4.22, 35.57], [-3.56, 3.1, 35.57], [-0.37, 6.47, 33.97], [-1.96, 5.35, 33.97], [-1.96, 4.22, 32.38], [-0.37, 3.09, 32.38], [-0.37, 6.46, 30.84], [-1.96, 5.33, 30.8], [-1.97, 4.21, 29.16], [-0.39, 3.05, 29.16], [-0.36, 6.22, 27.92], [-1.97, 5.41, 27.69]], "relaxed_positions_A": [[-0.04, 7.47, 6.82], [-4.05, 5.41, 6.96], [-0.91, 0.23, 6.72], [-0.75, 2.97, 7.22], [-2.1, 1.7, 7.55], [-1.4, 6.71, 7.9], [-3.74, 8.15, 8.31], [-4.61, 4.39, 8.44], [-3.21, 3.12, 8.7], [-3.16, 5.57, 9.59], [-1.66, 1.05, 9.29], [-2.5, 7.32, 9.58], [-0.09, 1.4, 10.73], [-4.12, 7.74, 10.89], [-0.65, 3.18, 10.94], [-1.15, 5.8, 11.45], [-2.28, 4.29, 11.75], [-1.23, 0.51, 11.96], [-3.62, 1.86, 12.38], [-4.67, 7.05, 12.58], [-3.54, 5.57, 12.87], [-3.04, 8.14, 13.39], [-1.73, 3.69, 13.45], [-2.5, 0.96, 13.59], [-0.11, 3.95, 14.78], [-4.12, 1.22, 14.92], [-0.66, 5.74, 14.99], [-1.16, 8.32, 15.51], [-2.28, 6.83, 15.8], [-1.23, 3.05, 16.0], [-3.62, 4.4, 16.42], [-4.67, 0.62, 16.62], [-3.54, 8.11, 16.91], [-3.04, 1.71, 17.43], [-1.73, 6.23, 17.5], [-2.5, 3.5, 17.63], [-0.11, 6.49, 18.83], [-4.12, 3.76, 18.96], [-0.66, 8.29, 19.03], [-1.16, 1.88, 19.55], [-2.28, 0.4, 19.84], [-1.23, 5.59, 20.04], [-3.62, 6.94, 20.46], [-4.62, 3.17, 20.7], [-3.56, 1.64, 20.99], [-3.05, 4.22, 21.5], [-1.75, 8.7, 21.51], [-2.55, 6.03, 21.73], [-0.21, 8.84, 22.91], [-4.16, 6.43, 22.96], [-0.75, 1.71, 23.12], [-0.59, 4.23, 23.59], [-1.85, 2.8, 24.35], [-1.52, 7.88, 23.89], [-2.71, 1.0, 25.07], [-4.6, 5.67, 24.71], [-2.97, 4.88, 24.92], [-3.51, 7.57, 26.13], [-0.69, 2.85, 25.84], [-1.89, 8.52, 25.95], [-4.82, 7.47, 6.82], [-8.83, 5.41, 6.96], [-5.68, 0.23, 6.72], [-5.52, 2.97, 7.22], [-6.88, 1.7, 7.55], [-6.18, 6.71, 7.9], [-8.52, 8.15, 8.31], [-9.38, 4.39, 8.44], [-7.99, 3.12, 8.7], [-7.93, 5.57, 9.59], [-6.44, 1.05, 9.29], [-7.28, 7.32, 9.58], [-4.87, 1.4, 10.73], [-8.89, 7.74, 10.89], [-5.42, 3.18, 10.94], [-5.92, 5.8, 11.45], [-7.05, 4.29, 11.75], [-6.01, 0.51, 11.96], [-8.4, 1.86, 12.38], [-9.44, 7.05, 12.58], [-8.32, 5.57, 12.87], [-7.82, 8.14, 13.39], [-6.51, 3.69, 13.45], [-7.27, 0.96, 13.59], [-4.88, 3.95, 14.78], [-8.9, 1.22, 14.92], [-5.43, 5.74, 14.99], [-5.93, 8.32, 15.51], [-7.05, 6.83, 15.8], [-6.01, 3.05, 16.0], [-8.4, 4.4, 16.42], [-9.44, 0.62, 16.62], [-8.32, 8.11, 16.91], [-7.82, 1.71, 17.43], [-6.51, 6.23, 17.5], [-7.27, 3.5, 17.63], [-4.88, 6.49, 18.83], [-8.9, 3.76, 18.96], [-5.43, 8.29, 19.03], [-5.93, 1.88, 19.55], [-7.05, 0.4, 19.84], [-6.01, 5.59, 20.04], [-8.4, 6.94, 20.46], [-9.43, 3.14, 20.68], [-8.3, 1.65, 20.96], [-7.82, 4.24, 21.54], [-6.43, 8.77, 21.56], [-7.27, 6.03, 21.67], [-4.98, 8.94, 22.9], [-8.88, 6.52, 23.04], [-5.41, 1.71, 23.41], [-5.4, 4.18, 23.63], [-6.82, 3.06, 24.24], [-6.1, 8.04, 24.07], [-8.97, 0.13, 24.8], [-9.33, 5.59, 24.65], [-7.61, 4.87, 24.7], [-7.54, 7.31, 26.23], [-6.25, 2.94, 26.0], [-7.31, 0.1, 25.76], [-5.15, 8.5, 44.89], [-6.74, 7.6, 45.11], [-3.56, 1.97, 43.55], [-5.15, 0.87, 43.51], [-5.15, 8.71, 41.9], [-3.56, 7.58, 41.93], [-3.56, 1.98, 40.34], [-5.15, 0.86, 40.34], [-5.15, 8.71, 38.74], [-3.56, 7.59, 38.74], [-6.75, 1.98, 37.15], [-5.15, 0.86, 37.15], [-5.15, 8.71, 35.56], [-6.75, 7.59, 35.56], [-3.56, 1.98, 33.97], [-5.15, 0.86, 33.97], [-5.16, 8.71, 32.38], [-3.56, 7.59, 32.39], [-3.58, 1.98, 30.81], [-5.16, 0.86, 30.8], [-5.19, 8.68, 29.19], [-3.57, 7.63, 29.24], [-3.65, 1.74, 27.8], [-5.25, 0.84, 27.64], [-5.15, 4.01, 44.89], [-6.74, 3.12, 45.11], [-3.56, 6.46, 43.55], [-5.15, 5.36, 43.51], [-5.15, 4.22, 41.9], [-3.56, 3.1, 41.93], [-3.56, 6.47, 40.34], [-5.15, 5.35, 40.34], [-5.15, 4.23, 38.74], [-3.56, 3.1, 38.74], [-6.75, 6.47, 37.15], [-5.15, 5.35, 37.15], [-5.15, 4.23, 35.56], [-6.75, 3.1, 35.56], [-3.56, 6.47, 33.97], [-5.15, 5.35, 33.97], [-5.16, 4.23, 32.37], [-3.57, 3.11, 32.38], [-3.56, 6.46, 30.8], [-5.15, 5.35, 30.79], [-5.14, 4.29, 29.13], [-3.58, 3.09, 29.16], [-3.56, 6.4, 27.71], [-5.15, 5.42, 27.57], [-8.34, 8.5, 44.89], [-0.38, 7.6, 45.11], [-6.74, 1.97, 43.55], [-8.34, 0.87, 43.51], [-8.34, 8.71, 41.9], [-6.75, 7.58, 41.93], [-6.75, 1.98, 40.34], [-8.34, 0.86, 40.34], [-8.34, 8.71, 38.74], [-6.75, 7.59, 38.74], [-0.38, 1.98, 37.15], [-8.34, 0.86, 37.15], [-8.34, 8.71, 35.56], [-0.38, 7.59, 35.56], [-6.75, 1.98, 33.97], [-8.34, 0.86, 33.97], [-8.33, 8.72, 32.36], [-6.75, 7.59, 32.37], [-6.73, 1.99, 30.8], [-8.33, 0.88, 30.75], [-8.3, 8.74, 29.15], [-6.77, 7.58, 29.18], [-6.65, 2.11, 27.7], [-8.26, 0.96, 27.5], [-8.34, 4.01, 44.89], [-0.38, 3.12, 45.11], [-6.74, 6.46, 43.55], [-8.34, 5.36, 43.51], [-8.34, 4.22, 41.9], [-6.75, 3.1, 41.93], [-6.75, 6.47, 40.34], [-8.34, 5.35, 40.34], [-8.34, 4.23, 38.74], [-6.75, 3.1, 38.74], [-0.38, 6.47, 37.15], [-8.34, 5.35, 37.15], [-8.34, 4.23, 35.56], [-0.38, 3.1, 35.56], [-6.75, 6.47, 33.97], [-8.34, 5.35, 33.97], [-8.34, 4.22, 32.39], [-6.74, 3.11, 32.39], [-6.76, 6.46, 30.78], [-8.35, 5.34, 30.81], [-8.37, 4.19, 29.21], [-6.73, 3.17, 29.25], [-6.82, 6.29, 27.67], [-8.39, 5.25, 27.66], [-1.97, 8.5, 44.89], [-3.56, 7.6, 45.11], [-0.38, 1.97, 43.55], [-1.97, 0.87, 43.51], [-1.97, 8.71, 41.9], [-0.38, 7.58, 41.93], [-0.38, 1.98, 40.34], [-1.97, 0.86, 40.34], [-1.97, 8.71, 38.74], [-0.38, 7.59, 38.74], [-3.56, 1.98, 37.15], [-1.97, 0.86, 37.15], [-1.97, 8.71, 35.56], [-3.56, 7.59, 35.56], [-0.38, 1.98, 33.97], [-1.97, 0.86, 33.97], [-1.98, 8.71, 32.39], [-0.38, 7.61, 32.38], [-0.38, 1.97, 30.78], [-1.98, 0.87, 30.81], [-1.97, 8.68, 29.28], [-0.35, 7.65, 29.21], [-0.4, 1.99, 27.52], [-1.99, 0.83, 27.65], [-1.97, 4.01, 44.89], [-3.56, 3.12, 45.11], [-0.38, 6.46, 43.55], [-1.97, 5.36, 43.51], [-1.97, 4.22, 41.9], [-0.38, 3.1, 41.93], [-0.38, 6.47, 40.34], [-1.97, 5.35, 40.34], [-1.97, 4.23, 38.74], [-0.38, 3.1, 38.74], [-3.56, 6.47, 37.15], [-1.97, 5.35, 37.15], [-1.97, 4.23, 35.56], [-3.56, 3.1, 35.56], [-0.38, 6.47, 33.97], [-1.97, 5.35, 33.97], [-1.97, 4.22, 32.38], [-0.38, 3.09, 32.37], [-0.37, 6.46, 30.83], [-1.96, 5.33, 30.79], [-1.98, 4.21, 29.15], [-0.4, 3.04, 29.14], [-0.37, 6.23, 27.91], [-1.98, 5.4, 27.69]], "largest_force_eV_per_A": 0.069}, "notes_on_the_results": {"known_limit": "The crystals have begun to react or mix, which the values include, where atoms have lost at least half of their shortest bonds to their own crystal and are bonded to the other: 2 O of TeO₂ (from Te to Ga). Our DFT code often warns that a k-mesh, which is shifted off Γ, lacks the crystal's symmetry. For 107 bulk crystals with that warning, the HSE06 gaps were within 0.1 eV of VASP's. Its effect on the slabs is untested."}, "run_times": ["structure search with the learned potential PET-MAD and D3 (264 atoms): 925 s on 16 vCPUs (AMD EPYC).", "r²SCAN+rVV10 potentials and edges of a bulk crystal in our DFT code, 2 runs (2 to 12 atoms): 5 to 6 s each on 16 vCPUs (AMD EPYC).", "HSE06 band edges of a bulk crystal in our DFT code, 2 runs (2 to 12 atoms): 4 to 10 s each on 16 vCPUs (AMD EPYC).", "r²SCAN+rVV10 relaxation of a slab in our DFT code, 3 runs (120 to 264 atoms): 103 to 791 s each on 16 vCPUs (AMD EPYC, Intel Xeon).", "r²SCAN+rVV10 single point of a slab in our DFT code, 3 runs (120 to 264 atoms): 70 to 403 s each on 16 vCPUs (AMD EPYC, Intel Xeon)."]}